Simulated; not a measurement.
{"material": "Pnma Sn₂S₃(001) on P4₂/mnm SnO₂(110)", "family": "junctions of semiconductors and insulators", "design": {"substrate": "SnO2", "film": "Sn2S3", "fit": 1}, "method": "One abrupt interface between two stoichiometric slabs in vacuum, at 0 K, with the film strained to the substrate. Indices are on the axes of each space group's standard setting. Each crystal was relaxed beforehand in r²SCAN+rVV10 in VASP. The learned potential PET-MAD ranked its faces and endings, and with D3 chose the arrangement, and but for magnetic metals and some other magnets set the film's thinning and inner displacements and each slab's far face, which DFT holds as they are. r²SCAN+rVV10 in our DFT code (PAW, 480 eV, dipole correction) relaxed up to 6 Å on each side of the interface, and the same atoms of each slab alone, for up to three pairs of endings. The values are those of the pair with the highest work of separation less the cost of its two cuts, which is the potential's less what the bare slabs gain in DFT. Band edges are those of the unstrained bulk crystals in HSE06, plus any spin–orbit shift from r²SCAN in VASP, lined up by the atoms' potentials in each slab's middle, and followed to the interface along any field there.", "check_against_measurements": {"summary": "The valence offsets were compared with published measurements on 103 pairs, whatever face was measured, and the conduction offsets on 40, many of them derived from measured gaps. They were 0.91 and 0.93 eV off (root mean square). Half of the valence offsets were within 0.38 eV, but 19 missed by over 1 eV, and the worst by 3.9 eV. Sorted afterwards, those with a face that is said to be made neutral by a partly filled plane, or with a warning of a field, did no better than predicting no change, and those with a gap of over 6 eV were about 1.2 eV off. The work and the dipole are unchecked. About a fifth of the library was added after this comparison: most of its magnets, ordered alloys and semimetals, every crystal of over 24 atoms, and those with Pr, Nd or a noble gas.", "properties": {"valence offset": {"bar": "missed, with a mean error in a change of 0.92 eV, against a bar of 0.35 and 1.76 for predicting no change", "least_change_taken_as_resolved": "0.95 eV"}, "conduction offset": {"bar": "missed, with a mean error in a change of 0.70 eV, against a bar of 0.35 and 1.42 for predicting no change", "least_change_taken_as_resolved": "0.95 eV"}}}, "warnings": ["Nothing tests how far the two crystals would react in time, or whether this interface could be grown. Other faces, endings or oxygen contents can give very different values."], "caution": "Some of these results are doubtful; see the notes after them.", "substrate": {"formula": "SnO2", "space_group": "P4_2/mnm", "lattice_lengths_A": [4.752, 4.752, 3.205], "face": "(110)", "cells_in_the_ending": 1, "outer_planes_before_relaxing": "O, Sn₂O₂ at 1.3 Å, O at 2.6 Å", "on_the_relaxed_bare_face": "each element's outermost atom lies at a depth of 0.0 Å for O and 1.2 Å for Sn", "hse06_gap_eV": 2.85, "r2scan_rvv10_gap_without_spin_orbit_coupling_eV": 1.75, "spin_orbit_coupling_included": true, "bare_ionisation_energy_eV": 9.12, "bare_electron_affinity_eV": 6.26}, "film": {"formula": "Sn2S3", "space_group": "Pnma", "lattice_lengths_A": [8.954, 3.755, 14.103], "face": "(001)", "cells_in_the_ending": 1, "outer_planes_before_relaxing": "S, Sn at 0.6 Å, S at 1.5 Å, Sn at 2.3 Å", "on_the_relaxed_bare_face": "each element's outermost atom lies at a depth of 0.0 Å for S and 0.7 Å for Sn", "note": "The lattice lengths are the unstrained crystal's, and the bare levels the strained film's.", "hse06_gap_eV": 1.22, "r2scan_rvv10_gap_without_spin_orbit_coupling_eV": 0.81, "spin_orbit_coupling_included": true, "bare_ionisation_energy_eV": 5.58, "bare_electron_affinity_eV": 4.36}, "fit": "2 cells of Sn₂S₃(001) on 3 of SnO₂(110), with [010] along [1-11], in 64.6 Å² and 188 atoms; the film is strained by +0.6% and −4.5% in the plane and +2.5% along its normal", "values": {"valence_offset_eV": 2.71, "conduction_offset_eV": 1.08, "work_of_separation_J_per_m2": 0.47, "shortest_distance_across_A": 2.18, "interface_dipole_eV": -0.82, "alignment": "staggered (type II), with the lower conduction edge in SnO₂ and the higher valence edge in Sn₂S₃"}, "standard_errors": {"valence_offset_eV": 0.2, "conduction_offset_eV": 0.2, "interface_dipole_eV": 0.2}, "definitions": {"valence_offset_eV": "The film's valence edge less the substrate's.", "conduction_offset_eV": "The film's conduction edge less the substrate's.", "work_of_separation_J_per_m2": "The energy to part the interface into two relaxed slabs, with the film still strained.", "shortest_distance_across_A": "The shortest distance between an atom of the substrate and one of the film.", "interface_dipole_eV": "How far joining raises the film's levels against the substrate's, from where a common vacuum level puts them.", "standard_errors": "Rough allowances for tied endings, a field in a slab, charge in r²SCAN's bands or a semimetal's gap on the k-mesh. They aren't statistical, and leave out the method's own error."}, "search": ["the learned potential PET-MAD, with D3's dispersion, relaxed 32 placings, and has a work of separation of 0.46 J/m² for this one", "SnO₂ ends, before relaxing and in one cell of its face, in O, Sn₂O₂ at 1.3 Å, O at 2.6 Å", "Sn₂S₃ ends, before relaxing and in one cell of its face, in S, Sn at 0.6 Å, S at 1.5 Å, Sn at 2.3 Å"], "other_endings": [], "bonding": "shortest distance across 2.18 Å (Sn–O, the film's atom first); contacts within 1.17 times their covalent radii and 0.7 Å of both atoms' shortest: Sn–O 1.5 per nm² at 2.18 Å, S–Sn 1.5 per nm² at 2.76 Å", "structure": {"cell_A": [[3.205, 6.72, 0.0], [-6.41, 6.72, 0.0], [0.0, 0.0, 64.0]], "symbols": "O Sn Sn O O O O Sn Sn O O O O Sn Sn O O O O Sn Sn O O O O Sn Sn O O O O Sn Sn O O O O Sn Sn O O O O Sn Sn O O O O Sn Sn O O O O Sn Sn O O O O Sn Sn O O O O Sn Sn O O O O Sn Sn O O O O Sn Sn O O O O Sn Sn O O O O Sn Sn O O O O Sn Sn O O O O Sn Sn O O O S Sn S Sn S S Sn S Sn S S Sn S Sn S S Sn S Sn S S Sn S Sn S S Sn S Sn S S Sn S Sn S S Sn S Sn S S Sn S Sn S S Sn S Sn S S Sn S Sn S S Sn S Sn S S Sn S Sn S S Sn S Sn S S Sn S Sn S S Sn S Sn S", "substrate_atoms": 108, "positions_from_the_learned_potential_A": [[3.2, 6.72, 7.48], [-3.21, 10.08, 8.91], [-4.81, 6.72, 8.64], [-1.6, 8.83, 8.65], [-1.6, 11.32, 8.65], [-3.2, 13.44, 10.09], [-3.21, 10.08, 10.9], [-3.2, 6.72, 12.13], [-1.6, 10.08, 12.22], [-4.81, 5.4, 12.18], [-1.6, 8.03, 12.18], [-3.2, 10.08, 13.48], [-3.2, 6.72, 14.23], [-3.2, 10.08, 15.53], [-1.6, 6.72, 15.53], [-1.6, 8.77, 15.53], [-1.6, 11.39, 15.53], [-3.2, 6.72, 16.84], [-3.2, 10.08, 17.59], [-3.2, 6.72, 18.89], [-1.6, 10.08, 18.89], [-4.81, 5.41, 18.89], [-1.6, 8.03, 18.89], [-3.2, 10.08, 20.2], [-3.2, 6.72, 20.95], [-3.21, 10.08, 22.26], [-1.6, 6.72, 22.18], [-1.6, 8.78, 22.28], [-1.61, 11.39, 22.3], [-3.2, 6.74, 23.51], [-3.23, 10.04, 24.34], [-3.2, 6.73, 25.48], [-1.56, 10.09, 25.59], [-4.79, 5.47, 25.69], [-1.6, 7.99, 25.77], [-3.12, 10.14, 26.89], [-0.0, 6.72, 7.48], [-0.0, 3.36, 8.91], [1.6, 6.72, 8.64], [-4.81, 8.83, 8.65], [1.6, 4.6, 8.65], [0.0, 6.72, 10.09], [-0.0, 3.36, 10.9], [-3.2, 13.44, 12.13], [-4.81, 10.08, 12.22], [1.6, 5.4, 12.18], [-4.81, 8.03, 12.18], [-0.0, 3.36, 13.48], [0.0, 0.0, 14.23], [0.0, 3.36, 15.53], [-4.81, 6.72, 15.53], [-4.81, 8.77, 15.53], [1.6, 4.67, 15.53], [0.0, 0.0, 16.84], [0.0, 3.36, 17.59], [0.0, 0.0, 18.89], [-4.81, 10.08, 18.89], [1.6, 5.41, 18.89], [-4.81, 8.03, 18.89], [0.0, 3.36, 20.2], [0.0, 0.0, 20.95], [-0.0, 3.36, 22.28], [-4.82, 6.72, 22.22], [-4.81, 8.77, 22.26], [1.61, 4.68, 22.28], [0.0, 0.03, 23.6], [-0.02, 3.34, 24.33], [-0.0, 0.01, 25.66], [1.57, 3.37, 25.72], [1.59, 5.45, 25.71], [-4.78, 7.99, 25.86], [-0.02, 3.43, 26.92], [-3.21, 6.72, 7.48], [-0.0, 10.08, 8.91], [-1.6, 6.72, 8.64], [-1.6, 2.11, 8.65], [-1.6, 4.6, 8.65], [-3.2, 6.72, 10.09], [-0.0, 10.08, 10.9], [-0.0, 6.72, 12.13], [-1.6, 3.36, 12.22], [-1.6, 5.4, 12.18], [1.6, 8.03, 12.18], [-3.2, 3.36, 13.48], [-0.0, 6.72, 14.23], [-0.0, 10.08, 15.53], [1.6, 6.72, 15.53], [-1.6, 2.05, 15.53], [-1.6, 4.67, 15.53], [-0.0, 6.72, 16.84], [-0.0, 10.08, 17.59], [-0.0, 6.72, 18.89], [-1.6, 3.36, 18.89], [-1.6, 5.41, 18.89], [1.6, 8.03, 18.89], [-0.0, 10.08, 20.2], [-0.0, 6.72, 20.95], [-3.2, 3.36, 22.25], [1.61, 6.72, 22.23], [-1.6, 2.04, 22.24], [-1.6, 4.68, 22.25], [-0.01, 6.73, 23.53], [-3.15, 3.35, 24.3], [-0.0, 6.71, 25.51], [-1.62, 3.36, 25.79], [-1.62, 5.49, 25.8], [1.57, 7.97, 25.85], [-0.07, 10.12, 26.92], [-2.55, 4.39, 56.52], [-0.22, 5.34, 55.81], [-4.34, 7.2, 54.99], [-3.64, 4.86, 54.3], [2.02, 6.55, 53.4], [-1.37, 5.9, 53.51], [-5.34, 7.6, 52.65], [-4.64, 5.26, 51.93], [0.86, 7.09, 51.02], [0.03, 1.33, 50.39], [-2.36, 6.37, 49.26], [-4.74, 5.41, 48.62], [0.95, 6.98, 47.73], [-1.35, 5.94, 46.99], [-5.33, 7.59, 46.22], [-3.58, 4.89, 46.2], [2.06, 6.54, 45.42], [-0.24, 5.5, 44.68], [-4.17, 7.07, 43.79], [-3.34, 12.83, 43.15], [-2.55, 4.43, 42.02], [-0.17, 5.39, 41.39], [-4.26, 7.18, 40.51], [-3.57, 4.86, 39.76], [2.03, 6.56, 38.99], [-1.34, 5.92, 38.97], [-5.36, 7.61, 38.2], [-4.66, 5.29, 37.44], [0.86, 7.09, 36.57], [0.03, 1.33, 35.93], [-2.36, 6.37, 34.8], [-4.74, 5.41, 34.17], [0.95, 6.96, 33.31], [-1.32, 5.93, 32.55], [-5.35, 7.5, 31.82], [-3.55, 4.85, 31.81], [2.01, 6.51, 30.94], [-0.26, 5.47, 30.24], [-4.08, 6.96, 29.59], [-3.22, 12.86, 28.61], [-0.95, 7.75, 56.52], [-1.82, 1.98, 55.81], [-2.74, 10.56, 54.99], [-2.04, 8.22, 54.3], [0.42, 3.19, 53.4], [0.23, 9.26, 53.51], [-3.74, 10.96, 52.65], [-3.04, 8.62, 51.93], [-0.75, 3.73, 51.02], [1.64, 4.69, 50.39], [-0.76, 9.73, 49.26], [-3.14, 8.77, 48.62], [-0.65, 3.62, 47.73], [0.25, 9.3, 46.99], [-3.73, 10.95, 46.22], [-1.98, 8.25, 46.2], [0.46, 3.18, 45.42], [-1.85, 2.14, 44.68], [-2.57, 10.43, 43.79], [-4.94, 9.47, 43.15], [-0.95, 7.79, 42.02], [-1.77, 2.03, 41.39], [-2.66, 10.54, 40.51], [-1.96, 8.22, 39.76], [0.43, 3.2, 38.99], [0.26, 9.28, 38.97], [-3.76, 10.97, 38.2], [-3.06, 8.65, 37.44], [-0.75, 3.73, 36.57], [1.64, 4.69, 35.93], [-0.76, 9.73, 34.8], [-3.14, 8.77, 34.17], [-0.64, 3.59, 33.34], [0.28, 9.26, 32.53], [-3.71, 11.01, 31.8], [-1.99, 8.23, 31.78], [0.51, 3.18, 31.1], [-1.83, 2.13, 30.26], [-2.49, 10.33, 28.94], [-4.85, 9.3, 28.98]], "relaxed_positions_A": [[3.2, 6.72, 7.48], [-3.21, 10.08, 8.91], [-4.81, 6.72, 8.64], [-1.6, 8.83, 8.65], [-1.6, 11.32, 8.65], [-3.2, 13.44, 10.09], [-3.21, 10.08, 10.9], [-3.2, 6.72, 12.13], [-1.6, 10.08, 12.22], [-4.81, 5.4, 12.18], [-1.6, 8.03, 12.18], [-3.2, 10.08, 13.48], [-3.2, 6.72, 14.23], [-3.2, 10.08, 15.53], [-1.6, 6.72, 15.53], [-1.6, 8.77, 15.53], [-1.6, 11.39, 15.53], [-3.2, 6.72, 16.84], [-3.2, 10.08, 17.59], [-3.2, 6.72, 18.89], [-1.6, 10.08, 18.89], [-4.81, 5.41, 18.89], [-1.6, 8.03, 18.89], [-3.2, 10.08, 20.2], [-3.2, 6.72, 20.95], [-3.21, 10.07, 22.27], [-1.6, 6.72, 22.19], [-1.6, 8.77, 22.24], [-1.61, 11.39, 22.28], [-3.19, 6.74, 23.52], [-3.22, 10.02, 24.32], [-3.2, 6.71, 25.5], [-1.56, 10.07, 25.59], [-4.78, 5.44, 25.63], [-1.6, 7.97, 25.75], [-3.12, 10.12, 26.86], [-0.0, 6.72, 7.48], [-0.0, 3.36, 8.91], [1.6, 6.72, 8.64], [-4.81, 8.83, 8.65], [1.6, 4.6, 8.65], [0.0, 6.72, 10.09], [-0.0, 3.36, 10.9], [-3.2, 13.44, 12.13], [-4.81, 10.08, 12.22], [1.6, 5.4, 12.18], [-4.81, 8.03, 12.18], [0.0, 3.36, 13.48], [0.0, 0.0, 14.23], [0.0, 3.36, 15.53], [-4.81, 6.72, 15.53], [-4.81, 8.77, 15.53], [1.6, 4.67, 15.53], [0.0, 0.0, 16.84], [0.0, 3.36, 17.59], [0.0, 0.0, 18.89], [-4.81, 10.08, 18.89], [1.6, 5.41, 18.89], [-4.81, 8.03, 18.89], [0.0, 3.36, 20.2], [0.0, 0.0, 20.95], [-0.0, 3.35, 22.28], [-4.83, 6.72, 22.25], [-4.81, 8.76, 22.23], [1.61, 4.67, 22.26], [-0.0, 0.03, 23.63], [-0.02, 3.32, 24.32], [-0.01, -0.03, 25.74], [1.57, 3.34, 25.71], [1.58, 5.42, 25.67], [-4.77, 7.97, 25.83], [-0.02, 3.4, 26.91], [-3.21, 6.72, 7.48], [-0.0, 10.08, 8.91], [-1.6, 6.72, 8.64], [-1.6, 2.11, 8.65], [-1.6, 4.6, 8.65], [-3.2, 6.72, 10.09], [-0.0, 10.08, 10.9], [-0.0, 6.72, 12.13], [-1.6, 3.36, 12.22], [-1.6, 5.4, 12.18], [1.6, 8.03, 12.18], [-3.2, 3.36, 13.48], [0.0, 6.72, 14.23], [0.0, 10.08, 15.53], [1.6, 6.72, 15.53], [-1.6, 2.05, 15.53], [-1.6, 4.67, 15.53], [0.0, 6.72, 16.84], [0.0, 10.08, 17.59], [0.0, 6.72, 18.89], [-1.6, 3.36, 18.89], [-1.6, 5.41, 18.89], [1.6, 8.03, 18.89], [0.0, 10.08, 20.2], [0.0, 6.72, 20.95], [-3.2, 3.36, 22.25], [1.62, 6.72, 22.25], [-1.6, 2.04, 22.22], [-1.6, 4.68, 22.24], [-0.02, 6.73, 23.52], [-3.16, 3.32, 24.28], [-0.01, 6.69, 25.51], [-1.63, 3.34, 25.78], [-1.62, 5.46, 25.75], [1.56, 7.95, 25.81], [-0.07, 10.11, 26.91], [-2.53, 4.42, 56.54], [-0.2, 5.37, 55.82], [-4.32, 7.24, 55.0], [-3.62, 4.89, 54.32], [2.03, 6.58, 53.41], [-1.35, 5.93, 53.53], [-5.33, 7.63, 52.66], [-4.62, 5.29, 51.95], [0.87, 7.12, 51.04], [0.05, 1.36, 50.4], [-2.35, 6.4, 49.27], [-4.73, 5.44, 48.64], [0.97, 7.01, 47.74], [-1.34, 5.98, 47.0], [-5.31, 7.62, 46.23], [-3.56, 4.92, 46.21], [2.08, 6.57, 45.44], [-0.23, 5.53, 44.69], [-4.15, 7.1, 43.81], [-3.32, 12.86, 43.17], [-2.53, 4.47, 42.03], [-0.15, 5.42, 41.41], [-4.25, 7.21, 40.53], [-3.55, 4.89, 39.77], [2.04, 6.59, 39.0], [-1.32, 5.95, 38.99], [-5.35, 7.65, 38.21], [-4.65, 5.32, 37.46], [0.87, 7.12, 36.58], [0.05, 1.36, 35.95], [-2.35, 6.4, 34.81], [-4.73, 5.44, 34.18], [0.96, 6.98, 33.29], [-1.33, 5.97, 32.54], [-5.35, 7.51, 31.73], [-3.54, 4.9, 31.78], [1.97, 6.56, 30.95], [-0.27, 5.52, 30.21], [-4.08, 7.01, 29.49], [-3.22, 12.93, 28.46], [-0.93, 7.78, 56.54], [-1.8, 2.01, 55.82], [-2.72, 10.6, 55.0], [-2.02, 8.25, 54.32], [0.43, 3.22, 53.41], [0.25, 9.29, 53.53], [-3.72, 10.99, 52.66], [-3.02, 8.65, 51.95], [-0.73, 3.76, 51.04], [1.65, 4.72, 50.4], [-0.74, 9.76, 49.27], [-3.12, 8.8, 48.64], [-0.63, 3.65, 47.74], [0.26, 9.34, 47.0], [-3.71, 10.98, 46.23], [-1.96, 8.28, 46.21], [0.48, 3.21, 45.44], [-1.83, 2.17, 44.69], [-2.55, 10.46, 43.81], [-4.93, 9.5, 43.17], [-0.93, 7.83, 42.03], [-1.76, 2.06, 41.41], [-2.64, 10.57, 40.53], [-1.95, 8.25, 39.77], [0.44, 3.23, 39.0], [0.28, 9.31, 38.99], [-3.74, 11.01, 38.21], [-3.04, 8.68, 37.46], [-0.73, 3.76, 36.58], [1.65, 4.72, 35.95], [-0.74, 9.76, 34.81], [-3.12, 8.8, 34.18], [-0.62, 3.61, 33.31], [0.27, 9.31, 32.54], [-3.69, 11.05, 31.7], [-1.99, 8.28, 31.76], [0.49, 3.21, 31.05], [-1.84, 2.17, 30.24], [-2.49, 10.39, 28.93], [-4.84, 9.36, 28.92]], "largest_force_eV_per_A": 0.031}, "notes_on_the_results": {"warnings": ["In r²SCAN's narrower gaps the two crystals' bands overlap, so charge that passes between them may make the offsets too small."]}, "run_times": ["structure search with the learned potential PET-MAD and D3 (188 atoms): 611 s on 16 vCPUs (AMD EPYC).", "r²SCAN+rVV10 potentials and edges of a bulk crystal in our DFT code, 2 runs (6 to 20 atoms): 6 to 20 s each on 16 vCPUs (AMD EPYC, Intel Xeon).", "HSE06 band edges of a bulk crystal in our DFT code (6 atoms): 5 s on 16 vCPUs (AMD EPYC).", "HSE06 band edges of a bulk crystal in our DFT code (20 atoms): 7 s on 60 vCPUs (AMD EPYC).", "r²SCAN+rVV10 relaxation of a slab in our DFT code, 3 runs (80 to 188 atoms): 49 to 326 s each on 16 vCPUs (AMD EPYC).", "r²SCAN+rVV10 single point of a slab in our DFT code (188 atoms): 151 s on 60 vCPUs (AMD EPYC).", "r²SCAN+rVV10 single point of a slab in our DFT code, 2 runs (80 to 108 atoms): 79 to 151 s each on 16 vCPUs (AMD EPYC, Intel Xeon)."]}